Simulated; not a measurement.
{"property": "wetting of a surface by a metal: the energies of its first pseudomorphic layers", "metal": "Rh", "substrate": "V(100)", "series": ["Whole layers on V(100), by the metal", "Whole layers of Rh, by the substrate"], "slab": "The slab was cut from the bulk crystal, and its lowest 2 atoms are held. Its cell has 10 atoms.", "method": "Plane-wave PAW DFT, with a dipole correction, a 16×16 k-mesh shifted off Γ and 0.15 eV of Gaussian smearing, from which the energies are extrapolated to none. r²SCAN+rVV10 (cutoff 450 eV) chose the structures. PBEsol (420 eV), rev-vdW-DF2 (420 eV) and RPBE (420 eV) relaxed those again wherever they give a value, with no wider search. Each of these has its own lattice constant. In the DFT code each final energy had a search for lower electronic states with collinear spins, which doesn't try every magnetic order. There is no spin–orbit, zero-point or thermal term, and no vibrations were calculated. The free atom is in each method's lowest state, which needn't be the real atom's.", "search": "Each layer has one atom in the face's smallest cell. It was relaxed from each deep hollow of the best stack so far. Each method then relaxed the best again from a shifted start with no symmetry, while the other places may be saddles. The buried layer began as the first, with its atom and the substrate's top one swapped. The face's smallest cell allows nothing with a longer period, such as a slightly denser or looser layer, a dislocation, a ripple, or an alloy or antiferromagnetic order within a layer, any of which could lie lower. The clean face is unreconstructed too, which favours wetting where the real one reconstructs.", "definitions": "A layer's energy is the best stack's with it less the best without it, for each atom, over the unstrained bulk metal. If the first is negative, a whole layer is lower than large islands on this bare surface, so the metal wets it in equilibrium. If it's positive, this pseudomorphic layer alone doesn't wet.", "known_errors": "This method missed our own mark against measurements. In r²SCAN+rVV10 the first layer's sign gave the observed growth in 29 of 35 pairs, and wrongly said 'wets' in 1 and 'does not wet' in 5, while guessing that metals alone are wetted gets 29. Most of the latter misses are cobalt's. Real growth needn't be in equilibrium, and no nitride or carbide was among those pairs. On twelve of their own faces, metals' layers, which should be zero, were within 0.04 eV of it (about 1% of their cohesive energies). The smallest cell can hold a layer that isn't stable. Growing a stack layer by layer can miss a lower one. ", "doubts": ["Some of these results are doubtful; see the notes after them."], "layers'_energies_over_the_bulk_metal_eV": {"layer 1": {"r²SCAN+rVV10": -1.24, "PBEsol": -1.15, "rev-vdW-DF2": -1.18, "RPBE": -1.24}, "layer 2": {"r²SCAN+rVV10": 0.82, "PBEsol": 0.9, "rev-vdW-DF2": 0.84, "RPBE": 0.78}, "layer 3": {"r²SCAN+rVV10": 0.04, "PBEsol": 0.11, "rev-vdW-DF2": 0.09, "RPBE": 0.1}}, "agreement_on_the_sign": {"layer 1": "all 4 methods agree", "layer 2": "all 4 methods agree", "layer 3": "too close to tell, as a value is within 0.04 eV of zero"}, "first_layer's_change_of_the_surface_energy_J_per_m2": {"r²SCAN+rVV10": -2.24, "PBEsol": -2.1, "rev-vdW-DF2": -2.13, "RPBE": -2.17}, "first_layer's_binding_against_free_atoms_eV": {"r²SCAN+rVV10": 7.03, "PBEsol": 7.82, "rev-vdW-DF2": 7.29, "RPBE": 6.22}, "first_layer_buried_under_the_substrate's_top_layer_over_lying_on_it_eV": {"r²SCAN+rVV10": 0.23, "PBEsol": 0.57, "rev-vdW-DF2": 0.57, "RPBE": 0.52}, "free_atom's_unpaired_electrons": {"r²SCAN+rVV10": 3.0, "PBEsol": 3.0, "rev-vdW-DF2": 3.0, "RPBE": 3.0}, "bulk_metal_cohesive_energy_eV": {"r²SCAN+rVV10": 5.79, "PBEsol": 6.68, "rev-vdW-DF2": 6.11, "RPBE": 4.99}, "in_r²SCAN+rVV10": {"surface_cell_ang": [[2.975, 0.0], [0.0, 2.975]], "bulk_metal": "fcc, with a = 3.788 Å", "principal_strains_of_the_layers_percent": {"against its own fcc (100)": [11.1, 11.1], "against bcc (100) at the same volume per atom": [-1.0, -1.0]}, "clean_slab": {"work_function_eV": 3.85}, "with 1 layer": {"neighbours_beneath_from_the_first_layer_up": ["4 V at 2.47 Å and 1 V at 2.83 Å, and straight above V at a depth of 2.83 Å"], "bader_charges_from_the_first_layer_up_e": [-0.86], "Hirshfeld_moments_from_the_first_layer_up_muB": [0.0], "top_layer's_d_band_centre_within_-10_to_8_eV_of_the_Fermi_level_eV": -2.12, "work_function_eV": 4.34, "atoms_ang": ["V 0.000 0.000 2.000", "V 1.488 1.488 3.488", "V 0.006 0.000 4.962", "V 1.504 1.488 6.480", "V 0.029 0.000 7.950", "V 1.528 1.488 9.433", "V 0.045 0.000 10.932", "V 1.529 1.488 12.423", "V 0.036 0.000 13.856", "V 1.522 1.488 15.391", "Rh 3.010 2.975 16.684"]}, "with 2 layers": {"neighbours_beneath_from_the_first_layer_up": ["4 V at 2.53 Å and 1 V at 2.87 Å, and straight above V at a depth of 2.87 Å", "4 Rh at 2.68 Å and 1 V at 3.07 Å, and straight above V at a depth of 3.07 Å"], "bader_charges_from_the_first_layer_up_e": [-0.66, -0.1], "Hirshfeld_moments_from_the_first_layer_up_muB": [-0.56, -1.28], "top_layer's_d_band_centre_within_-10_to_8_eV_of_the_Fermi_level_eV": -1.59, "work_function_eV": 4.66, "atoms_ang": ["V 0.000 0.000 2.000", "V 1.488 1.488 3.488", "V 0.005 0.000 4.963", "V 1.500 1.488 6.481", "V 0.020 0.000 7.951", "V 1.514 1.488 9.436", "V 0.031 0.000 10.933", "V 1.522 1.488 12.424", "V 0.036 0.000 13.888", "V 1.524 1.488 15.359", "Rh 3.012 2.975 16.762", "Rh 4.500 4.463 18.426"]}, "with 3 layers": {"neighbours_beneath_from_the_first_layer_up": ["4 V at 2.50 Å and 1 V at 2.87 Å, and straight above V at a depth of 2.87 Å", "4 Rh at 2.83 Å and 1 V at 3.25 Å, and straight above V at a depth of 3.25 Å", "4 Rh at 2.59 Å, and straight above Rh at a depth of 3.41 Å"], "bader_charges_from_the_first_layer_up_e": [-0.77, -0.03, -0.01], "Hirshfeld_moments_from_the_first_layer_up_muB": [-0.29, -1.19, -1.52], "top_layer's_d_band_centre_within_-10_to_8_eV_of_the_Fermi_level_eV": -1.85, "work_function_eV": 4.43, "atoms_ang": ["V 0.000 0.000 2.000", "V 1.488 1.488 3.488", "V 0.002 0.000 4.961", "V 1.492 1.488 6.480", "V 0.008 0.000 7.953", "V 1.498 1.488 9.432", "V 0.012 0.000 10.932", "V 1.500 1.488 12.426", "V 0.011 0.000 13.868", "V 1.496 1.488 15.382", "Rh 2.983 2.975 16.733", "Rh 4.469 4.463 18.631", "Rh 5.957 5.950 20.139"]}, "with the buried layer": {"top_atoms_ang": ["V 1.484 1.488 12.413", "V -0.004 0.000 13.835", "Rh 1.484 1.488 15.393", "V 2.972 2.975 16.988"]}}, "notes_on_the_results": {"doubts": ["The clean slab is magnetic in r²SCAN+rVV10 and RPBE, which may be an artefact, and the energies there include whatever of that magnetism the metal quenches."]}, "run_times": ["r²SCAN+rVV10 relaxation of a bulk metal in the DFT code, 2 runs (1 atoms): 9 to 10 s each on 8 vCPUs (AMD EPYC).", "r²SCAN+rVV10 relaxation of a clean slab (10 atoms): 377 s on 16 vCPUs (AMD EPYC).", "r²SCAN+rVV10 relaxation of whole layers, with the search for lower states, in the DFT code, 4 runs (11 to 13 atoms): 278 to 519 s each on 8 vCPUs (AMD EPYC).", "r²SCAN+rVV10 relaxation of whole layers from a shifted start, with no symmetry, in the DFT code, 8 runs (11 to 13 atoms): 177 to 654 s each on 8 vCPUs (AMD EPYC).", "PBEsol relaxation of a bulk metal in the DFT code, 2 runs (1 atoms): 8 to 11 s each on 8 vCPUs (AMD EPYC).", "PBEsol relaxation of a clean slab (10 atoms): 21 s on 16 vCPUs (AMD EPYC).", "PBEsol relaxation of whole layers, with the search for lower states, in the DFT code, 4 runs (11 to 13 atoms): 147 to 203 s each on 8 vCPUs (AMD EPYC).", "PBEsol relaxation of whole layers from a shifted start, with no symmetry, in the DFT code, 4 runs (11 to 13 atoms): 41 to 140 s each on 8 vCPUs (AMD EPYC).", "rev-vdW-DF2 relaxation of a bulk metal in the DFT code, 2 runs (1 atoms): 8 to 11 s each on 8 vCPUs (AMD EPYC).", "rev-vdW-DF2 relaxation of a clean slab (10 atoms): 24 s on 16 vCPUs (AMD EPYC).", "rev-vdW-DF2 relaxation of whole layers, with the search for lower states, in the DFT code, 4 runs (11 to 13 atoms): 95 to 305 s each on 8 vCPUs (AMD EPYC).", "rev-vdW-DF2 relaxation of whole layers from a shifted start, with no symmetry, in the DFT code, 4 runs (11 to 13 atoms): 54 to 145 s each on 8 vCPUs (AMD EPYC).", "RPBE relaxation of a bulk metal in the DFT code, 2 runs (1 atoms): 8 to 10 s each on 8 vCPUs (AMD EPYC).", "RPBE relaxation of a clean slab (10 atoms): 34 s on 16 vCPUs (AMD EPYC).", "RPBE relaxation of whole layers, with the search for lower states, in the DFT code, 4 runs (11 to 13 atoms): 181 to 605 s each on 8 vCPUs (AMD EPYC).", "RPBE relaxation of whole layers from a shifted start, with no symmetry, in the DFT code, 4 runs (11 to 13 atoms): 103 to 327 s each on 8 vCPUs (AMD EPYC).", "r²SCAN+rVV10 single point of a clean slab, with the search for lower states, in the DFT code (10 atoms): 123 s on 16 vCPUs (AMD EPYC).", "r²SCAN+rVV10 states of a free atom in the DFT code (1 atoms): 35 s on 8 vCPUs (AMD EPYC).", "PBEsol single point of a clean slab, with the search for lower states, in the DFT code (10 atoms): 49 s on 16 vCPUs (AMD EPYC).", "PBEsol states of a free atom in the DFT code (1 atoms): 15 s on 8 vCPUs (AMD EPYC).", "rev-vdW-DF2 single point of a clean slab, with the search for lower states, in the DFT code (10 atoms): 58 s on 16 vCPUs (AMD EPYC).", "rev-vdW-DF2 states of a free atom in the DFT code (1 atoms): 26 s on 8 vCPUs (AMD EPYC).", "RPBE single point of a clean slab, with the search for lower states, in the DFT code (10 atoms): 94 s on 16 vCPUs (AMD EPYC).", "RPBE states of a free atom in the DFT code (1 atoms): 13 s on 8 vCPUs (AMD EPYC)."]}